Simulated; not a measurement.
{"formula": "Sc2TaMn5B2", "space_group": "P4/mbm", "property": "orbital make-up of the electronic states", "method": {"name": "r²SCAN, with Löwdin's projections of the states", "program": "our DFT code", "known_error": "In our tests on 61 crystals, our DFT code and VASP agreed within 0.05 eV on a centre and 1 point on a share nine times in ten, but another choice of orbitals often changes a share by 10 to 60% of itself, and typically moves a centre by 0.1 eV, or by 0.3 for an early metal's d and 0.7 for a metal's p."}, "notes": ["Our DFT code projects the states on free atoms' orbitals, made orthogonal by Löwdin's method, and our own script averages over energy, so counts and shares are approximate.", "A shell's centre is the mean energy of the middle 80% of its filled states, over all its element's atoms, and its marks are the means around their 10% and 90% points. Its count includes its share of the bonds, so a formally empty shell has one too.", "Energies are from the Fermi level, and states are counted down to −12 eV, or −17 for Sc 3d, Ta 5d and B 2p. A shell may have gaps between its marks, so its centre is a mean and needn't be a level. Weight in a distant band can pull a mark far out, and the centre too.", "Densities of states are of both spins, and are converged to about 5%, except beside narrow peaks and in dips. Those at the Fermi level are averaged over about 0.1 eV, so beside a steep edge they take in its tail.", "The rest of the states lies in shells that aren't named, such as most elements' outer s, or in no orbital, as between the atoms. Most metals' empty p shells aren't projected on, so their neighbours' counts and shares take in part of that weight.", "The d shell of Sc is wide enough to take in part of the neighbours' states, so its weight in the filled states and at the Fermi level can be too high.", "These states are calculated without spin–orbit coupling, which would split Ta 5d.", "The remaining notes are on the crystal's structure and ground state.", "The magnetic orders were compared without spin–orbit coupling, which is strong on Ta, and can change which is lowest.", "r²SCAN can give a metal moments that are too large, or that the real one lacks, and can choose the wrong order."], "values": {"filled_shells": {"Sc 3d": {"electrons_per_atom": 1.9, "centre_eV": -2.0, "lower_mark_eV": -5.0, "upper_mark_eV": -0.4}, "Ta 5d": {"electrons_per_atom": 4.1, "centre_eV": -2.29, "lower_mark_eV": -4.0, "upper_mark_eV": -0.8}, "Mn 3d": {"electrons_per_atom": 5.8, "centre_eV": -2.36, "lower_mark_eV": -4.2, "upper_mark_eV": -0.8}, "B 2p": {"electrons_per_atom": 2.8, "centre_eV": -3.48, "lower_mark_eV": -5.4, "upper_mark_eV": -1.3}}, "states_at_the_fermi_level_per_eV_per_atom": 0.46, "mean_states_per_eV_per_atom_in_ranges_from_the_fermi_level": {"−1.5 to 0 eV": 0.73, "−0.3 to 0 eV": 0.49, "0 to 0.3 eV": 0.46, "0 to 1.5 eV": 0.8}, "shares_at_the_fermi_level_percent": {"Mn 3d": 55, "Sc 3d": 20, "Ta 5d": 6, "B 2p": 4, "the rest": 14}, "states_at_the_fermi_level_per_eV_per_atom_of_its_element": {"Sc 3d": 0.47, "Ta 5d": 0.28, "Mn 3d": 0.51, "B 2p": 0.099}}, "structure": {"cell": {"a": 9.164, "c": 3.106}, "sites": [["Sc", "4g", 0.1759, 0.6759, 0], ["Ta", "2a", 0, 0, 0], ["Mn", "2c", 0, 0.5, 0.5], ["Mn", "8j", 0.0688, 0.2241, 0.5], ["B", "4g", 0.3823, 0.8823, 0]], "relaxed_in": "r²SCAN", "starting_structure": "a guess, made by putting other elements into a known structure and scaling its cell"}, "ground_state": {"method": "r²SCAN", "program": "our DFT code", "energy_above_hull_meV_per_atom": 132, "magnetic_order": "ferrimagnetic"}, "notes_on_the_results": {"notes": ["Within 1.5 eV of the Fermi level the density of states, per eV and atom and averaged over about 0.1 eV, is highest (1.12) at +1.15 eV. Within 1.5 eV of the Fermi level it is lowest (0.44) at +0.10 eV."]}, "run_times": {"this_property": ["Our DFT code, r²SCAN single point with density of states (20 atoms, 176 k-points, 1,029-point k-mesh for the density of states, spin-polarised): 2.2 min on 16 vCPUs (Intel Xeon)."]}}